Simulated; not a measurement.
{"material": "P6₃mc CdSe(10-10) on P4₂/mnm SnO₂(110)", "family": "junctions of semiconductors and insulators", "design": {"substrate": "SnO2", "film": "CdSe", "fit": 1}, "method": "One abrupt interface between two stoichiometric slabs in vacuum, at 0 K, with the film strained to the substrate. Indices are on the axes of each space group's standard setting. Each crystal was relaxed beforehand in r²SCAN+rVV10 in VASP. The learned potential PET-MAD ranked its faces and endings, and with D3 chose the arrangement, and but for magnetic metals and some other magnets set the film's thinning and inner displacements and each slab's far face, which DFT holds as they are. r²SCAN+rVV10 in our DFT code (PAW, 480 eV, dipole correction) relaxed up to 6 Å on each side of the interface, and the same atoms of each slab alone, for up to three pairs of endings. The values are those of the pair with the highest work of separation less the cost of its two cuts, which is the potential's less what the bare slabs gain in DFT. Band edges are those of the unstrained bulk crystals in HSE06, plus any spin–orbit shift from r²SCAN in VASP, lined up by the atoms' potentials in each slab's middle, and followed to the interface along any field there.", "check_against_measurements": {"summary": "The valence offsets were compared with published measurements on 103 pairs, whatever face was measured, and the conduction offsets on 40, many of them derived from measured gaps. They were 0.91 and 0.93 eV off (root mean square). Half of the valence offsets were within 0.38 eV, but 19 missed by over 1 eV, and the worst by 3.9 eV. Sorted afterwards, those with a face that is said to be made neutral by a partly filled plane, or with a warning of a field, did no better than predicting no change, and those with a gap of over 6 eV were about 1.2 eV off. The work and the dipole are unchecked. About a fifth of the library was added after this comparison: most of its magnets, ordered alloys and semimetals, every crystal of over 24 atoms, and those with Pr, Nd or a noble gas.", "properties": {"valence offset": {"bar": "missed, with a mean error in a change of 0.92 eV, against a bar of 0.35 and 1.76 for predicting no change", "least_change_taken_as_resolved": "0.95 eV"}, "conduction offset": {"bar": "missed, with a mean error in a change of 0.70 eV, against a bar of 0.35 and 1.42 for predicting no change", "least_change_taken_as_resolved": "0.95 eV"}}}, "warnings": ["Nothing tests how far the two crystals would react in time, or whether this interface could be grown. Other faces, endings or oxygen contents can give very different values."], "substrate": {"formula": "SnO2", "space_group": "P4_2/mnm", "lattice_lengths_A": [4.752, 4.752, 3.205], "face": "(110)", "cells_in_the_ending": 1, "outer_planes_before_relaxing": "O, Sn₂O₂ at 1.3 Å, O at 2.6 Å", "on_the_relaxed_bare_face": "each element's outermost atom lies at a depth of 0.0 Å for O and 1.2 Å for Sn", "hse06_gap_eV": 2.85, "r2scan_rvv10_gap_without_spin_orbit_coupling_eV": 1.75, "spin_orbit_coupling_included": true, "bare_ionisation_energy_eV": 9.12, "bare_electron_affinity_eV": 6.27}, "film": {"formula": "CdSe", "space_group": "P6_3mc", "lattice_lengths_A": [4.328, 4.328, 7.049], "face": "(10-10)", "cells_in_the_ending": 1, "outer_planes_before_relaxing": "CdSe, CdSe at 1.2 Å", "on_the_relaxed_bare_face": "each element's outermost atom lies at a depth of 0.0 Å for Se and 0.9 Å for Cd", "note": "The lattice lengths are the unstrained crystal's, and the bare levels the strained film's.", "hse06_gap_eV": 1.46, "r2scan_rvv10_gap_without_spin_orbit_coupling_eV": 1.08, "spin_orbit_coupling_included": true, "bare_ionisation_energy_eV": 6.2, "bare_electron_affinity_eV": 4.74}, "fit": "3 cells of CdSe(10-10) on 4 of SnO₂(110), with [0001] along [1-10], in 86.1 Å² and 216 atoms; the film is strained by −1.3% and −4.7% in the plane and +3.3% along its normal", "values": {"valence_offset_eV": 2.02, "conduction_offset_eV": 0.62, "work_of_separation_J_per_m2": 1.19, "shortest_distance_across_A": 2.18, "interface_dipole_eV": -0.91, "alignment": "staggered (type II), with the lower conduction edge in SnO₂ and the higher valence edge in CdSe"}, "standard_errors": {}, "definitions": {"valence_offset_eV": "The film's valence edge less the substrate's.", "conduction_offset_eV": "The film's conduction edge less the substrate's.", "work_of_separation_J_per_m2": "The energy to part the interface into two relaxed slabs, with the film still strained.", "shortest_distance_across_A": "The shortest distance between an atom of the substrate and one of the film.", "interface_dipole_eV": "How far joining raises the film's levels against the substrate's, from where a common vacuum level puts them."}, "search": ["the learned potential PET-MAD, with D3's dispersion, relaxed 32 placings, and has a work of separation of 1.11 J/m² for this one", "SnO₂ ends, before relaxing and in one cell of its face, in O, Sn₂O₂ at 1.3 Å, O at 2.6 Å", "CdSe ends, before relaxing and in one cell of its face, in CdSe, CdSe at 1.2 Å"], "other_endings": [], "bonding": "shortest distance across 2.18 Å (Cd–O, the film's atom first); contacts within 1.17 times their covalent radii and 0.7 Å of both atoms' shortest: Cd–O 3.5 per nm² at 2.18–2.26 Å, Se–Sn 3.5 per nm² at 2.74–2.93 Å", "structure": {"cell_A": [[0.0, 6.72, 0.0], [-12.819, 0.0, 0.0], [0.0, 0.0, 56.0]], "symbols": "O Sn Sn O O O O Sn Sn O O O O Sn Sn O O O O Sn Sn O O O O Sn Sn O O O O Sn Sn O O O O Sn Sn O O O O Sn Sn O O O O Sn Sn O O O O Sn Sn O O O O Sn Sn O O O O Sn Sn O O O O Sn Sn O O O O Sn Sn O O O O Sn Sn O O O O Sn Sn O O O O Sn Sn O O O O Sn Sn O O O O Sn Sn O O O O Sn Sn O O O O Sn Sn O O O O Sn Sn O O O O Sn Sn O O O O Sn Sn O O O Cd Se Cd Se Cd Se Cd Se Cd Se Cd Se Cd Se Cd Se Cd Se Cd Se Cd Se Cd Se Cd Se Cd Se Cd Se Cd Se Cd Se Cd Se Cd Se Cd Se Cd Se Cd Se Cd Se Cd Se Cd Se Cd Se Cd Se Cd Se Cd Se Cd Se Cd Se Cd Se Cd Se Cd Se Cd Se Cd Se", "substrate_atoms": 144, "positions_from_the_learned_potential_A": [[-9.62, 0.0, 6.96], [-9.62, 3.36, 8.4], [-8.01, 6.72, 8.13], [-8.01, 2.11, 8.14], [-8.01, 4.6, 8.13], [-9.61, 6.72, 9.58], [-9.62, 3.36, 10.39], [-9.61, 6.72, 11.62], [-8.01, 3.36, 11.71], [-8.01, 5.4, 11.67], [-8.01, 1.31, 11.67], [-9.61, 3.36, 12.97], [-9.61, 0.0, 13.72], [-9.61, 3.36, 15.02], [-8.01, 0.0, 15.02], [-8.01, 2.05, 15.02], [-8.01, 4.67, 15.02], [-9.61, 0.0, 16.33], [-9.61, 3.36, 17.08], [-9.61, 0.0, 18.38], [-8.01, 3.36, 18.38], [-8.01, 5.41, 18.38], [-8.01, 1.31, 18.38], [-9.61, 3.36, 19.69], [-9.61, 0.0, 20.44], [-9.61, 3.36, 21.76], [-8.02, 6.72, 21.76], [-8.01, 2.05, 21.77], [-8.01, 4.67, 21.77], [-9.61, 0.0, 23.11], [-9.61, 3.35, 23.84], [-9.62, 6.7, 25.18], [-7.99, 3.35, 25.18], [-7.99, 5.43, 25.23], [-7.99, 1.27, 25.28], [-9.63, 3.39, 26.42], [-6.41, 0.0, 6.96], [-6.41, 3.36, 8.4], [-4.81, 6.72, 8.13], [-4.81, 2.11, 8.14], [-4.81, 4.6, 8.13], [-6.41, 6.72, 9.58], [-6.41, 3.36, 10.39], [-6.41, 6.72, 11.62], [-4.81, 3.36, 11.71], [-4.81, 5.4, 11.67], [-4.81, 1.31, 11.67], [-6.41, 3.36, 12.97], [-6.41, 0.0, 13.72], [-6.41, 3.36, 15.02], [-4.81, 0.0, 15.02], [-4.81, 2.05, 15.02], [-4.81, 4.67, 15.02], [-6.41, 0.0, 16.33], [-6.41, 3.36, 17.08], [-6.41, 0.0, 18.38], [-4.81, 3.36, 18.38], [-4.81, 5.41, 18.38], [-4.81, 1.31, 18.38], [-6.41, 3.36, 19.69], [-6.41, 0.0, 20.44], [-6.41, 3.36, 21.75], [-4.83, 0.0, 21.69], [-4.82, 2.05, 21.73], [-4.82, 4.67, 21.74], [-6.41, 0.0, 23.08], [-6.4, 3.36, 23.82], [-6.38, 6.7, 25.14], [-4.76, 3.37, 25.14], [-4.74, 5.44, 25.11], [-4.76, 1.28, 25.13], [-6.33, 3.38, 26.42], [-3.21, 0.0, 6.96], [-3.21, 3.36, 8.4], [-1.6, 6.72, 8.13], [-1.6, 2.11, 8.14], [-1.6, 4.6, 8.13], [-3.2, 6.72, 9.58], [-3.21, 3.36, 10.39], [-3.2, 6.72, 11.62], [-1.6, 3.36, 11.71], [-1.6, 5.4, 11.67], [-1.6, 1.31, 11.67], [-3.2, 3.36, 12.97], [-3.2, 0.0, 13.72], [-3.2, 3.36, 15.02], [-1.6, 0.0, 15.02], [-1.6, 2.05, 15.02], [-1.6, 4.67, 15.02], [-3.2, 0.0, 16.33], [-3.2, 3.36, 17.08], [-3.2, 0.0, 18.38], [-1.6, 3.36, 18.38], [-1.6, 5.41, 18.38], [-1.6, 1.31, 18.38], [-3.2, 3.36, 19.69], [-3.2, 0.0, 20.44], [-3.21, 3.36, 21.71], [-1.59, 0.0, 21.69], [-1.6, 2.06, 21.74], [-1.6, 4.67, 21.74], [-3.21, 0.01, 22.94], [-3.23, 3.36, 23.74], [-3.2, 0.02, 24.91], [-1.62, 3.38, 25.02], [-1.65, 5.45, 25.02], [-1.64, 1.29, 25.04], [-3.13, 3.32, 26.37], [-0.0, 0.0, 6.96], [-0.0, 3.36, 8.4], [-11.22, 6.72, 8.13], [-11.22, 2.11, 8.14], [-11.22, 4.6, 8.13], [-12.82, 6.72, 9.58], [-0.0, 3.36, 10.39], [-0.0, 6.72, 11.62], [-11.22, 3.36, 11.71], [-11.22, 5.4, 11.67], [-11.22, 1.31, 11.67], [0.0, 3.36, 12.97], [0.0, 0.0, 13.72], [0.0, 3.36, 15.02], [-11.22, 0.0, 15.02], [-11.22, 2.05, 15.02], [-11.22, 4.67, 15.02], [0.0, 0.0, 16.33], [0.0, 3.36, 17.08], [0.0, 0.0, 18.38], [-11.22, 3.36, 18.38], [-11.22, 5.41, 18.38], [-11.22, 1.31, 18.38], [0.0, 3.36, 19.69], [0.0, 0.0, 20.44], [-12.81, 3.36, 21.73], [-11.21, 0.0, 21.74], [-11.21, 2.05, 21.75], [-11.21, 4.67, 21.75], [-12.81, 0.01, 23.05], [-12.79, 3.36, 23.77], [-0.04, 6.72, 25.09], [-11.25, 3.36, 25.17], [-11.27, 5.43, 25.2], [-11.26, 1.27, 25.25], [-0.1, 3.36, 26.37], [-1.2, 5.49, 48.12], [-1.2, 3.15, 49.04], [-11.88, 2.65, 47.6], [-11.88, 6.71, 47.35], [-3.34, 5.92, 44.82], [-3.34, 3.31, 44.99], [-1.2, 2.63, 43.6], [-1.2, 0.01, 43.56], [-1.2, 5.99, 41.03], [-1.2, 3.37, 41.07], [-11.88, 2.63, 39.73], [-11.88, 0.01, 39.69], [-3.34, 5.99, 37.16], [-3.34, 3.37, 37.2], [-1.2, 2.63, 35.86], [-1.2, 0.01, 35.82], [-1.2, 5.99, 33.29], [-1.2, 3.37, 33.32], [-11.88, 2.59, 32.04], [-11.87, 6.69, 31.92], [-3.33, 5.96, 29.11], [-3.46, 3.37, 29.54], [-1.36, 2.69, 28.11], [-1.07, 0.05, 27.87], [-5.47, 5.49, 48.12], [-5.47, 3.15, 49.04], [-3.34, 2.65, 47.6], [-3.34, 6.71, 47.35], [-7.61, 5.92, 44.82], [-7.61, 3.31, 44.99], [-5.47, 2.63, 43.6], [-5.48, 0.01, 43.56], [-5.48, 5.99, 41.03], [-5.47, 3.37, 41.07], [-3.34, 2.63, 39.73], [-3.34, 0.01, 39.69], [-7.61, 5.99, 37.16], [-7.61, 3.37, 37.2], [-5.47, 2.63, 35.86], [-5.48, 0.01, 35.82], [-5.48, 5.99, 33.29], [-5.47, 3.37, 33.32], [-3.33, 2.55, 32.02], [-3.34, 6.65, 31.81], [-7.67, 5.96, 29.37], [-7.76, 3.38, 29.66], [-5.65, 2.58, 28.35], [-5.65, 6.71, 27.91], [-9.75, 5.49, 48.12], [-9.75, 3.15, 49.04], [-7.61, 2.65, 47.6], [-7.61, 6.71, 47.35], [-11.88, 5.92, 44.82], [-11.88, 3.31, 44.99], [-9.75, 2.63, 43.6], [-9.75, 0.01, 43.56], [-9.75, 5.99, 41.03], [-9.75, 3.37, 41.07], [-7.61, 2.63, 39.73], [-7.61, 0.01, 39.69], [-11.88, 5.99, 37.16], [-11.88, 3.37, 37.2], [-9.75, 2.63, 35.86], [-9.75, 0.01, 35.82], [-9.75, 5.99, 33.29], [-9.75, 3.37, 33.32], [-7.61, 2.56, 32.09], [-7.61, 6.68, 31.93], [-11.9, 5.95, 29.36], [-12.03, 3.36, 29.58], [-9.87, 2.53, 28.41], [-9.76, 6.67, 27.95]], "relaxed_positions_A": [[-9.62, 0.0, 6.96], [-9.62, 3.36, 8.4], [-8.01, 6.72, 8.13], [-8.01, 2.11, 8.14], [-8.01, 4.6, 8.13], [-9.61, 6.72, 9.58], [-9.62, 3.36, 10.39], [-9.61, 6.72, 11.62], [-8.01, 3.36, 11.71], [-8.01, 5.4, 11.67], [-8.01, 1.31, 11.67], [-9.61, 3.36, 12.97], [-9.61, 0.0, 13.72], [-9.61, 3.36, 15.02], [-8.01, 0.0, 15.02], [-8.01, 2.05, 15.02], [-8.01, 4.67, 15.02], [-9.61, 0.0, 16.33], [-9.61, 3.36, 17.08], [-9.61, 0.0, 18.38], [-8.01, 3.36, 18.38], [-8.01, 5.41, 18.38], [-8.01, 1.31, 18.38], [-9.61, 3.36, 19.69], [-9.61, 0.0, 20.44], [-9.61, 3.36, 21.77], [-8.02, 6.72, 21.77], [-8.01, 2.05, 21.75], [-8.01, 4.67, 21.75], [-9.61, -0.0, 23.11], [-9.61, 3.35, 23.83], [-9.62, 6.69, 25.19], [-7.99, 3.34, 25.18], [-7.99, 5.42, 25.21], [-7.99, 1.27, 25.26], [-9.63, 3.38, 26.41], [-6.41, 0.0, 6.96], [-6.41, 3.36, 8.4], [-4.81, 6.72, 8.13], [-4.81, 2.11, 8.14], [-4.81, 4.6, 8.13], [-6.41, 6.72, 9.58], [-6.41, 3.36, 10.39], [-6.41, 6.72, 11.62], [-4.81, 3.36, 11.71], [-4.81, 5.4, 11.67], [-4.81, 1.31, 11.67], [-6.41, 3.36, 12.97], [-6.41, 0.0, 13.72], [-6.41, 3.36, 15.02], [-4.81, 0.0, 15.02], [-4.81, 2.05, 15.02], [-4.81, 4.67, 15.02], [-6.41, 0.0, 16.33], [-6.41, 3.36, 17.08], [-6.41, 0.0, 18.38], [-4.81, 3.36, 18.38], [-4.81, 5.41, 18.38], [-4.81, 1.31, 18.38], [-6.41, 3.36, 19.69], [-6.41, 0.0, 20.44], [-6.41, 3.36, 21.76], [-4.83, 0.0, 21.7], [-4.82, 2.05, 21.72], [-4.82, 4.67, 21.72], [-6.41, -0.0, 23.08], [-6.41, 3.35, 23.81], [-6.38, 6.7, 25.15], [-4.76, 3.36, 25.13], [-4.74, 5.43, 25.08], [-4.76, 1.28, 25.1], [-6.33, 3.37, 26.41], [-3.21, 0.0, 6.96], [-3.21, 3.36, 8.4], [-1.6, 6.72, 8.13], [-1.6, 2.11, 8.14], [-1.6, 4.6, 8.13], [-3.2, 6.72, 9.58], [-3.21, 3.36, 10.39], [-3.2, 6.72, 11.62], [-1.6, 3.36, 11.71], [-1.6, 5.4, 11.67], [-1.6, 1.31, 11.67], [-3.2, 3.36, 12.97], [-3.2, 0.0, 13.72], [-3.2, 3.36, 15.02], [-1.6, 0.0, 15.02], [-1.6, 2.05, 15.02], [-1.6, 4.67, 15.02], [-3.2, 0.0, 16.33], [-3.2, 3.36, 17.08], [-3.2, 0.0, 18.38], [-1.6, 3.36, 18.38], [-1.6, 5.41, 18.38], [-1.6, 1.31, 18.38], [-3.2, 3.36, 19.69], [-3.2, 0.0, 20.44], [-3.21, 3.36, 21.72], [-1.59, 0.0, 21.7], [-1.6, 2.05, 21.72], [-1.6, 4.67, 21.73], [-3.21, 0.01, 22.95], [-3.22, 3.35, 23.73], [-3.2, 0.01, 24.92], [-1.62, 3.37, 25.03], [-1.65, 5.43, 24.99], [-1.63, 1.29, 25.01], [-3.14, 3.32, 26.36], [-0.0, 0.0, 6.96], [-0.0, 3.36, 8.4], [-11.22, 6.72, 8.13], [-11.22, 2.11, 8.14], [-11.22, 4.6, 8.13], [-12.82, 6.72, 9.58], [-0.0, 3.36, 10.39], [-0.0, 6.72, 11.62], [-11.22, 3.36, 11.71], [-11.22, 5.4, 11.67], [-11.22, 1.31, 11.67], [0.0, 3.36, 12.97], [0.0, 0.0, 13.72], [0.0, 3.36, 15.02], [-11.22, 0.0, 15.02], [-11.22, 2.05, 15.02], [-11.22, 4.67, 15.02], [0.0, 0.0, 16.33], [0.0, 3.36, 17.08], [0.0, 0.0, 18.38], [-11.22, 3.36, 18.38], [-11.22, 5.41, 18.38], [-11.22, 1.31, 18.38], [0.0, 3.36, 19.69], [0.0, 0.0, 20.44], [-12.81, 3.36, 21.73], [-11.21, -0.0, 21.75], [-11.21, 2.05, 21.73], [-11.21, 4.67, 21.74], [-12.81, 0.0, 23.05], [-12.8, 3.35, 23.77], [-0.04, 6.71, 25.1], [-11.25, 3.35, 25.17], [-11.27, 5.42, 25.19], [-11.26, 1.27, 25.23], [-0.1, 3.35, 26.37], [-1.21, 5.51, 48.12], [-1.21, 3.17, 49.04], [-11.9, 2.67, 47.6], [-11.9, 6.73, 47.35], [-3.35, 5.94, 44.83], [-3.35, 3.33, 44.99], [-1.21, 2.66, 43.6], [-1.21, 0.03, 43.56], [-1.21, 6.02, 41.03], [-1.21, 3.4, 41.07], [-11.9, 2.66, 39.73], [-11.9, 0.03, 39.69], [-3.35, 6.02, 37.16], [-3.35, 3.4, 37.2], [-1.21, 2.66, 35.86], [-1.21, 0.03, 35.82], [-1.21, 6.02, 33.29], [-1.21, 3.4, 33.33], [-11.89, 2.61, 32.06], [-11.89, 6.71, 31.91], [-3.34, 5.98, 29.16], [-3.43, 3.38, 29.53], [-1.32, 2.65, 28.14], [-1.08, 0.02, 27.84], [-5.48, 5.51, 48.12], [-5.49, 3.17, 49.04], [-3.35, 2.67, 47.6], [-3.35, 6.73, 47.35], [-7.62, 5.94, 44.83], [-7.62, 3.33, 44.99], [-5.49, 2.66, 43.6], [-5.49, 0.03, 43.56], [-5.49, 6.02, 41.03], [-5.49, 3.4, 41.07], [-3.35, 2.66, 39.73], [-3.35, 0.03, 39.69], [-7.62, 6.02, 37.16], [-7.62, 3.4, 37.2], [-5.49, 2.66, 35.86], [-5.49, 0.03, 35.82], [-5.49, 6.02, 33.29], [-5.49, 3.4, 33.33], [-3.35, 2.58, 32.03], [-3.35, 6.68, 31.8], [-7.66, 5.98, 29.37], [-7.73, 3.39, 29.65], [-5.63, 2.58, 28.34], [-5.64, 6.71, 27.88], [-9.76, 5.51, 48.12], [-9.76, 3.17, 49.04], [-7.62, 2.67, 47.6], [-7.62, 6.73, 47.35], [-11.9, 5.94, 44.83], [-11.9, 3.33, 44.99], [-9.76, 2.66, 43.6], [-9.76, 0.03, 43.56], [-9.76, 6.02, 41.03], [-9.76, 3.4, 41.07], [-7.62, 2.66, 39.73], [-7.62, 0.03, 39.69], [-11.9, 6.02, 37.16], [-11.9, 3.4, 37.2], [-9.76, 2.66, 35.86], [-9.76, 0.03, 35.82], [-9.76, 6.02, 33.29], [-9.76, 3.4, 33.33], [-7.62, 2.58, 32.11], [-7.62, 6.7, 31.92], [-11.9, 5.97, 29.36], [-12.01, 3.37, 29.58], [-9.85, 2.54, 28.41], [-9.76, 6.68, 27.93]], "largest_force_eV_per_A": 0.056}, "run_times": ["structure search with the learned potential PET-MAD and D3 (216 atoms): 613 s on 16 vCPUs (AMD EPYC).", "r²SCAN+rVV10 potentials and edges of a bulk crystal in our DFT code, 2 runs (4 to 6 atoms): 6 s each on 16 vCPUs (AMD EPYC, Intel Xeon).", "HSE06 band edges of a bulk crystal in our DFT code, 2 runs (4 to 6 atoms): 5 to 26 s each on 16 vCPUs (AMD EPYC, Intel Xeon).", "r²SCAN+rVV10 relaxation of a slab in our DFT code, 3 runs (72 to 216 atoms): 113 to 2,413 s each on 16 vCPUs (AMD EPYC, Intel Xeon).", "r²SCAN+rVV10 single point of a slab in our DFT code, 3 runs (72 to 216 atoms): 89 to 456 s each on 16 vCPUs (AMD EPYC, Intel Xeon)."]}